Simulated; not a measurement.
{"series": "added HX (6.2 per nm², or 4/3 for each (1×1) cell of the unreconstructed face), on hydroxylated rutile SnO₂(110), with 4.7 terminal OH and 4.7 bridging OH per nm²", "what_changes": "the halogen X", "about": "These values are gathered from the members' own records, and the series may have further members that aren't given here. A pair of members is compared in the methods that have both. The methods disagree on it if two put it in opposite orders, each by more than any stated margin, and it's otherwise too close to tell if one is within that margin. Signs are counted likewise. A percentage is null where the mean size is within the margin. Agreement between methods doesn't show that they're right.", "quantities": [{"quantity": "the mean energy of HX(g) → HX(surface, split or whole), in eV", "methods_and_checks": ["r²SCAN+rVV10, on the lowest structures that a search on learned potentials and DFT's relaxations found. A mean or a change counts from the starting surface. RPBE, rev-vdW-DF2 and HSE06 are single points on the r²SCAN+rVV10 structures and lattice, and of those only rev-vdW-DF2 has dispersion. The cell keeps the untreated lattice, so a modified layer can be strained. Energies have no zero-point, thermal or spin–orbit terms, and none is a barrier. These values haven't been checked against measurements."], "members": [{"member": "F", "note": "The added atoms lie on the surface, and break none of its back bonds. Still whole: 2 of the 8 HF. Formed, and still on the surface: 6 H₂O.", "r²SCAN+rVV10": -1.02, "RPBE": -0.67, "rev-vdW-DF2": -0.9, "HSE06": -0.87}, {"member": "Cl", "note": "The added atoms lie on the surface, and break none of its back bonds. Still whole: 0 of the 8 HCl. Formed, and still on the surface: 4 H₂O (2 bonded to an atom of the surface) and 2 H₃O⁺.", "r²SCAN+rVV10": -0.96, "RPBE": -0.45, "rev-vdW-DF2": -0.86, "HSE06": -0.76}], "agreement": {"margin": 0.03, "all methods": {"on_each_member's_sign": {"agree": 2, "disagree": 0}, "on_each_pair's_order": {"agree": 1, "disagree": 0}}, "RPBE against r²SCAN+rVV10": {"on_each_member's_sign": {"agree": 2, "disagree": 0}, "on_each_pair's_order": {"agree": 1, "disagree": 0}, "mean_difference": 0.43, "mean_absolute_difference_as_percent_of_the_mean_size": 43.4, "mean_absolute_difference_in_changes_between_members_as_percent_of_their_mean_size": 266.7}, "rev-vdW-DF2 against r²SCAN+rVV10": {"on_each_member's_sign": {"agree": 2, "disagree": 0}, "on_each_pair's_order": {"agree": 1, "disagree": 0}, "mean_difference": 0.11, "mean_absolute_difference_as_percent_of_the_mean_size": 11.1, "mean_absolute_difference_in_changes_between_members_as_percent_of_their_mean_size": 33.3}, "HSE06 against r²SCAN+rVV10": {"on_each_member's_sign": {"agree": 2, "disagree": 0}, "on_each_pair's_order": {"agree": 1, "disagree": 0}, "mean_difference": 0.175, "mean_absolute_difference_as_percent_of_the_mean_size": 17.7, "mean_absolute_difference_in_changes_between_members_as_percent_of_their_mean_size": 83.3}}}, {"quantity": "the rise of the vacuum level over the slab's inside, in eV", "methods_and_checks": ["r²SCAN+rVV10, on the lowest structures that a search on learned potentials and DFT's relaxations found. A mean or a change counts from the starting surface. RPBE, rev-vdW-DF2 and HSE06 are single points on the r²SCAN+rVV10 structures and lattice, and of those only rev-vdW-DF2 has dispersion. The cell keeps the untreated lattice, so a modified layer can be strained. Energies have no zero-point, thermal or spin–orbit terms, and none is a barrier. These values haven't been checked against measurements."], "members": [{"member": "F", "r²SCAN+rVV10": 0.37, "RPBE": 0.36, "rev-vdW-DF2": 0.37, "HSE06": 0.42}, {"member": "Cl", "r²SCAN+rVV10": 1.15, "RPBE": 1.14, "rev-vdW-DF2": 1.06, "HSE06": 1.19}], "agreement": {"margin": 0.03, "all methods": {"on_each_member's_sign": {"agree": 2, "disagree": 0}, "on_each_pair's_order": {"agree": 1, "disagree": 0}}, "RPBE against r²SCAN+rVV10": {"on_each_member's_sign": {"agree": 2, "disagree": 0}, "on_each_pair's_order": {"agree": 1, "disagree": 0}, "mean_difference": -0.01, "mean_absolute_difference_as_percent_of_the_mean_size": 1.3, "mean_absolute_difference_in_changes_between_members_as_percent_of_their_mean_size": 0.0}, "rev-vdW-DF2 against r²SCAN+rVV10": {"on_each_member's_sign": {"agree": 2, "disagree": 0}, "on_each_pair's_order": {"agree": 1, "disagree": 0}, "mean_difference": -0.045, "mean_absolute_difference_as_percent_of_the_mean_size": 5.9, "mean_absolute_difference_in_changes_between_members_as_percent_of_their_mean_size": 11.5}, "HSE06 against r²SCAN+rVV10": {"on_each_member's_sign": {"agree": 2, "disagree": 0}, "on_each_pair's_order": {"agree": 1, "disagree": 0}, "mean_difference": 0.045, "mean_absolute_difference_as_percent_of_the_mean_size": 5.9, "mean_absolute_difference_in_changes_between_members_as_percent_of_their_mean_size": 1.3}}}, {"quantity": "the energy to take off SnX₄(g), in eV", "methods_and_checks": ["r²SCAN+rVV10. Each value is one local removal from the lowest structure that a search found, with ligands from within 5 Å. What stays behind was only relaxed, so a value is an upper bound, and can jump by several eV between members with the atom that was within reach and how well its hole heals. All the methods share those structures, so their agreement doesn't make such a jump a trend in etching. None has been checked against a measurement. RPBE, rev-vdW-DF2 and HSE06 are single points on the r²SCAN+rVV10 structures and lattice, and of those only rev-vdW-DF2 has dispersion. The cell keeps the untreated lattice, so a modified layer can be strained. Energies have no zero-point, thermal or spin–orbit terms, and none is a barrier."], "members": [{"member": "F", "note": "Bonds cut: 5 Sn–O, 2 Sn–F and 1 F–H. It had 1 of its 4 ligands, and took 3 from other atoms.", "r²SCAN+rVV10": 5.88, "RPBE": 3.45, "rev-vdW-DF2": 5.05, "HSE06": 4.98}, {"member": "Cl", "note": "Bonds cut: 6 Sn–O and 2 Sn–Cl. It had none of its 4 ligands, and took 4 from other atoms.", "r²SCAN+rVV10": 5.65, "RPBE": 1.7, "rev-vdW-DF2": 4.57, "HSE06": 3.93}], "agreement": {"margin": 0.03, "all methods": {"on_each_member's_sign": {"agree": 2, "disagree": 0}, "on_each_pair's_order": {"agree": 1, "disagree": 0}}, "RPBE against r²SCAN+rVV10": {"on_each_member's_sign": {"agree": 2, "disagree": 0}, "on_each_pair's_order": {"agree": 1, "disagree": 0}, "mean_difference": -3.19, "mean_absolute_difference_as_percent_of_the_mean_size": 55.3, "mean_absolute_difference_in_changes_between_members_as_percent_of_their_mean_size": 660.9}, "rev-vdW-DF2 against r²SCAN+rVV10": {"on_each_member's_sign": {"agree": 2, "disagree": 0}, "on_each_pair's_order": {"agree": 1, "disagree": 0}, "mean_difference": -0.955, "mean_absolute_difference_as_percent_of_the_mean_size": 16.6, "mean_absolute_difference_in_changes_between_members_as_percent_of_their_mean_size": 108.7}, "HSE06 against r²SCAN+rVV10": {"on_each_member's_sign": {"agree": 2, "disagree": 0}, "on_each_pair's_order": {"agree": 1, "disagree": 0}, "mean_difference": -1.31, "mean_absolute_difference_as_percent_of_the_mean_size": 22.7, "mean_absolute_difference_in_changes_between_members_as_percent_of_their_mean_size": 356.5}}}, {"quantity": "the energy to take off H₂O(g), in eV", "methods_and_checks": ["r²SCAN+rVV10. Each value is one local removal from the lowest structure that a search found, with ligands from within 5 Å. What stays behind was only relaxed, so a value is an upper bound, and can jump by several eV between members with the atom that was within reach and how well its hole heals. All the methods share those structures, so their agreement doesn't make such a jump a trend in etching. None has been checked against a measurement. RPBE, rev-vdW-DF2 and HSE06 are single points on the r²SCAN+rVV10 structures and lattice, and of those only rev-vdW-DF2 has dispersion. The cell keeps the untreated lattice, so a modified layer can be strained. Energies have no zero-point, thermal or spin–orbit terms, and none is a barrier."], "members": [{"member": "F", "note": "Bonds cut: 1 O–H. It had 2 of its 2 ligands already.", "r²SCAN+rVV10": 0.86, "RPBE": 0.43, "rev-vdW-DF2": 0.78, "HSE06": 0.66}, {"member": "Cl", "note": "Bonds cut: 1 O–H. It had 2 of its 2 ligands already.", "r²SCAN+rVV10": 1.16, "RPBE": 0.6, "rev-vdW-DF2": 1.06, "HSE06": 0.93}], "agreement": {"margin": 0.03, "all methods": {"on_each_member's_sign": {"agree": 2, "disagree": 0}, "on_each_pair's_order": {"agree": 1, "disagree": 0}}, "RPBE against r²SCAN+rVV10": {"on_each_member's_sign": {"agree": 2, "disagree": 0}, "on_each_pair's_order": {"agree": 1, "disagree": 0}, "mean_difference": -0.495, "mean_absolute_difference_as_percent_of_the_mean_size": 49.0, "mean_absolute_difference_in_changes_between_members_as_percent_of_their_mean_size": 43.3}, "rev-vdW-DF2 against r²SCAN+rVV10": {"on_each_member's_sign": {"agree": 2, "disagree": 0}, "on_each_pair's_order": {"agree": 1, "disagree": 0}, "mean_difference": -0.09, "mean_absolute_difference_as_percent_of_the_mean_size": 8.9, "mean_absolute_difference_in_changes_between_members_as_percent_of_their_mean_size": 6.7}, "HSE06 against r²SCAN+rVV10": {"on_each_member's_sign": {"agree": 2, "disagree": 0}, "on_each_pair's_order": {"agree": 1, "disagree": 0}, "mean_difference": -0.215, "mean_absolute_difference_as_percent_of_the_mean_size": 21.3, "mean_absolute_difference_in_changes_between_members_as_percent_of_their_mean_size": 10.0}}}]}